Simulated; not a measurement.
{"subject": "The ideal tensile strength of the Σ5 (210)[001] symmetric tilt boundary of Cu (fcc)", "series": ["Tensile strength of grain boundaries in Cu (fcc): symmetric tilt about [001]", "Tensile strength of grain boundaries in Cu (fcc): symmetric tilt about [11-2]", "Tensile strength of grain boundaries in Cu (fcc): the misorientation of the (310) twin, on other planes through [001]", "Tensile strength of the Σ5 (210)[001] symmetric tilt boundary in fcc crystals"], "method": "Plane-wave PAW DFT in VASP 6.6.1 (our patched build, which its runs name), at 0 K, without vibrations or spin–orbit coupling. A periodic bicrystal is stretched along its boundaries' normal, with its width held at the bulk's and no shear strain, and its atoms are relaxed at each step. The strength is the highest normal stress on that path. r²SCAN, PBEsol and RPBE each have a path of their own, on their own lattice and with their own random shaking. The cell is too small for a crack or a dislocation to start locally, so this is an ideal strength, far above a real one. The cell has 30 sites, is 3.6 Å across at its narrowest, and has two equivalent boundaries about 12 Å apart. Their starting form was proposed by a search on potentials, relaxed by DFT in our DFT code, and scaled to VASP's lattice. Strains count from that clean cell's height. The steps are of 3% strain, until the stress has fallen by a fifth, or for three steps after its highest. Two more, of 1.5% and 0.75%, then start from the highest point so far. Each step's start is shaken by 0.02 Å, and relaxed without symmetry, by an optimiser of ours, to 0.008 eV/Å, or until its stress is 30% under the highest. So a stress that is marked as not fully relaxed shows only where we stopped, and might have fallen to nothing. No test for saddles follows, and the highest point usually lies slightly past an instability. The perfect crystal is stretched along the same direction, but unshaken and in its smallest cell, so no slip or longer wave can lower its strength. The datasets are Cu, the cutoff is 450 eV, and the Gaussian smearing is 0.15 eV. The bicrystal's mesh is 9×7×1. Stresses are corrected for the basis's own (Pulay) stress, which was found from the bulk's energies, and is +0.9 GPa in r²SCAN. The k-points that are listed for the lattice's runs are counted before the crystal's symmetry reduced them. The paths have no spin.", "known_errors": "In our tests, other shaking and a finer k-mesh changed 15 strengths of six boundaries by a median 2%, but one by over 10% (Cu with Bi), and moved Cu's stresses before the peak by up to 9% of its strength, and Al's by about 5%. Merely rerunning an Ir boundary that rearranges changed its strength by up to 12%. Doubling the cell's narrow side lowered the strength of Mo's Σ5 (310) by 11%, and made the Σ3 (111) of Mo and W give way sooner too, but didn't change that of NiAl's Σ5 (310). A second code, our DFT code, with the unstretched cell's height and shear relaxed, gave seven r²SCAN strengths from 5% lower to 0.5% higher. ", "lab_check": "Ideal strengths of grain boundaries have no lab check, as real ones fail from flaws at far lower stresses.", "the_perfect_crystal": {"strain_percent_and_stress_GPa": {"r²SCAN": [[0.0, 0.0], [3.0, 5.9], [6.0, 10.5], [9.0, 14.3], [12.0, 17.1], [15.0, 19.2], [18.0, 20.5], [21.0, 21.4], [24.0, 22.1], [27.0, 22.5], [30.0, 22.7], [30.75, 22.7], [31.5, 22.7], [33.0, 22.6], [36.0, 22.5], [39.0, 22.4]], "PBEsol": [[0.0, 0.1], [3.0, 6.1], [6.0, 10.9], [9.0, 14.7], [12.0, 17.7], [15.0, 19.8], [18.0, 21.2], [21.0, 22.2], [24.0, 22.9], [27.0, 23.3], [30.0, 23.5], [33.0, 23.6], [33.75, 23.6], [34.5, 23.5], [36.0, 23.5], [39.0, 23.4], [42.0, 23.3]], "RPBE": [[0.0, 0.0], [3.0, 4.4], [6.0, 7.9], [9.0, 10.8], [12.0, 13.0], [15.0, 14.5], [18.0, 15.5], [21.0, 16.2], [24.0, 16.7], [27.0, 17.0], [30.0, 17.2], [31.5, 17.2], [32.25, 17.2], [33.0, 17.2], [36.0, 17.1], [39.0, 17.0]]}, "strength_GPa": {"r²SCAN": 22.7, "PBEsol": 23.6, "RPBE": 17.2}, "r²SCAN_at_the_highest_stress": {"mean_sideways_stress_GPa": 17.2, "shear_stress_on_the_plane_GPa": 0.8}}, "the_boundary": {"strain_percent_and_stress_GPa": {"r²SCAN": [[0.0, 0.1], [3.0, 5.1], [6.0, 9.4], [9.0, 12.8], [12.0, 15.6], [15.0, 17.8], [16.5, 18.8], [17.25, 19.2], [18.0, 10.7, "not fully relaxed"]], "PBEsol": [[0.0, 0.2], [3.0, 5.4], [6.0, 9.8], [9.0, 13.3], [12.0, 16.2], [15.0, 18.5], [18.0, 20.2], [21.0, 21.4], [21.75, 14.6, "not fully relaxed"], [22.5, 15.1, "not fully relaxed"], [24.0, 14.5, "not fully relaxed"]], "RPBE": [[0.0, -0.2], [3.0, 3.8], [6.0, 7.1], [9.0, 9.7], [12.0, 11.7], [15.0, 13.4], [18.0, 14.8], [18.75, 9.6, "not fully relaxed"], [19.5, 9.9, "not fully relaxed"], [21.0, 9.8, "not fully relaxed"]]}, "strength_GPa": {"r²SCAN": 19.2, "PBEsol": 21.4, "RPBE": 14.8}, "r²SCAN_at_the_highest_stress": {"mean_sideways_stress_GPa": 13.2, "shear_stress_on_the_plane_GPa": 0.0}, "r²SCAN_structures": {"most_stretched_bond": {"atoms": "Cu–Cu", "length_A": {"at_0_percent": 2.66, "at_the_highest_stress": 3.28}, "its_nearer_atom_from_a_boundary_A": 0.0}, "roomiest_hole": {"at_0_percent": {"radius_to_the_nearest_nucleus_A": 2.0, "that_atom's_first_distance_from_a_boundary_A": 2}, "at_the_highest_stress": {"radius_to_the_nearest_nucleus_A": 2.3, "that_atom's_first_distance_from_a_boundary_A": 0}, "at_18_percent_not_fully_relaxed": {"radius_to_the_nearest_nucleus_A": 2.9, "that_atom's_first_distance_from_a_boundary_A": 2}}, "largest_sideways_slip_between_neighbours_A": {"at_the_highest_stress": 0.1, "at_18_percent_not_fully_relaxed": 0.7}}}, "result": {"strength_GPa": {"r²SCAN": 19.2, "PBEsol": 21.4, "RPBE": 14.8}, "change_from_the_perfect_crystal_percent": {"r²SCAN": -15.5, "PBEsol": -9.3, "RPBE": -13.9}, "agreement": "The methods span 31% of the highest strength. In r²SCAN and RPBE it's weaker than the perfect crystal. In PBEsol it's within 10% of the perfect crystal, which is too close to tell."}, "structure": {"about": "The bicrystal at its highest stress, relaxed in r²SCAN, in Cartesian Å. Its boundaries began near 0.5 and 0.0 of its height.", "cell": [[3.583, 0.0, 0.0], [-1.791, 4.006, 0.0], [0.0, 0.0, 29.002]], "atoms": ["Cu -0.89 3.96 0.00", "Cu 0.90 2.36 1.29", "Cu 2.69 0.73 2.19", "Cu -0.89 3.15 3.10", "Cu 0.90 1.57 4.00", "Cu 0.90 3.99 4.94", "Cu -0.89 2.40 5.85", "Cu 0.90 0.81 6.78", "Cu 0.90 3.22 7.70", "Cu 2.69 1.63 8.63", "Cu 0.90 0.04 9.53", "Cu 0.90 2.46 10.48", "Cu 2.69 0.87 11.38", "Cu -0.89 3.29 12.28", "Cu 0.89 1.66 13.20", "Cu 2.67 0.06 14.55", "Cu 0.89 1.66 15.80", "Cu -0.90 3.29 16.70", "Cu 2.68 0.86 17.61", "Cu 0.89 2.45 18.52", "Cu 0.89 0.03 19.46", "Cu 2.68 1.62 20.36", "Cu 0.89 3.21 21.29", "Cu 0.89 0.80 22.21", "Cu -0.90 2.38 23.14", "Cu 0.89 3.97 24.05", "Cu 0.89 1.56 24.99", "Cu -0.90 3.14 25.89", "Cu 2.68 0.72 26.80", "Cu 0.89 2.35 27.70"]}, "run_times": ["r²SCAN stresses of the perfect crystal, for its lattice, in VASP (1 atoms): 138 s on 16 vCPUs (AMD EPYC).", "PBEsol stresses of the perfect crystal, for its lattice, in VASP (1 atoms): 50 s on 16 vCPUs (AMD EPYC).", "RPBE stresses of the perfect crystal, for its lattice, in VASP (1 atoms): 86 s on 16 vCPUs (AMD EPYC).", "r²SCAN relaxation in VASP, 9 runs (30 atoms): 1,199 to 6,098 s each on 32 vCPUs (AMD EPYC, Intel Xeon).", "PBEsol relaxation in VASP, 11 runs (30 atoms): 342 to 2,139 s each on 32 vCPUs (AMD EPYC, Intel Xeon).", "RPBE relaxation in VASP, 10 runs (30 atoms): 472 to 2,627 s each on 32 vCPUs (AMD EPYC, Intel Xeon).", "r²SCAN relaxation in VASP, 16 runs (1 atoms): 124 to 266 s each on 16 vCPUs (AMD EPYC, Intel Xeon).", "PBEsol relaxation in VASP, 17 runs (1 atoms): 42 to 116 s each on 16 vCPUs (AMD EPYC, Intel Xeon).", "RPBE relaxation in VASP, 16 runs (1 atoms): 44 to 98 s each on 16 vCPUs (AMD EPYC, Intel Xeon)."]}